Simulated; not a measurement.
{"property": "how strain changes a point defect's energies", "host": "wurtzite AlN", "formula": "AlN", "defect": "C on a site of N paired with Y on a site of Al", "symbol": "C_N–Y_Al", "method": "Plane-wave PAW DFT, in a supercell of 300 sites with one k-point at Γ, Gaussian smearing of 0.01 eV and no symmetry, at 0 K and without vibrations, dispersion or spin–orbit coupling. Each charge starts from its own lowest site, structure and spin, which a search of many sites, rebonded shapes and random moves had found in r²SCAN and HSE06, without strain and with an older build. HSE06 relaxed the atoms to 0.005 eV/Å without strain, and to 0.01 at each strain of the series. DD-r²SCAN and r²SCAN each moved the atoms again, without strain. Each method has its own lattice and elastic constants, and its cutoff's middle is 510 eV in HSE06, 570 eV in DD-r²SCAN and 570 eV in r²SCAN. DD-r²SCAN is a dielectric-dependent global hybrid on r²SCAN, whose 23.6% of exact exchange is the inverse of r²SCAN's optical permittivity. G₀W₀ gives only the slope of the host's gap, on r²SCAN's orbitals and lattice and among 6×6×2 k-points, and warned that its gap or screening isn't converged. Each relaxed cell was searched for lower electronic states, with an open shell's net spin held. A strained one starts from the unstrained structure and magnetic order, so another form may come lower under strain. Dipoles come from the stress less the perfect supercell's, averaged over the defect's own symmetry. Charged formation energies have Kumagai and Oba's correction, with r²SCAN's static permittivity and its slope in the strain. Their dipoles take the band edge's own slope, in place of the program's estimated offset.", "known_error": "Against measurements, and as a share of their mean size, HSE06 missed the volumes of 12 dopants in Si, Ge, GaAs and diamond by 20% on average, the pressure shifts of 16 levels in Si, Ge, GaAs and InP by 19%, and the traceless dipoles of 6 defects in Si and diamond by 26%, with every clear sign right. Most of those levels' shifts are largely the band's own. No other host was checked, and so no oxide or nitride.", "definitions": "Strain and stress are positive in tension. The conventional cell's a lies along x and its b in the plane of x and y, and tensors are listed as xx, yy, zz, yz, xz and xy. The elastic dipole is minus the formation energy's slope in the strain, with the atoms' chemical potentials fixed. The relaxation volume is that energy's slope in the pressure, where 1 Å³ is 6.24 meV/GPa. It's the crystal's change of volume at a fixed number of sites. An atom's listed neighbours are only its nearest, and may leave out bonds that are over about a tenth longer. A charged defect's values depend on where its electrons go, and have the Fermi level tied to the valence band's top unless they name the conduction band. Where a strain splits either edge, dipoles and slopes take its mean, while the series takes the highest valence state and the lowest conduction one. Under biaxial strain the crystal is a film on the named plane with a free face, and under uniaxial stress a bar along the named direction with free sides, both by linear elasticity. Slopes are for the printed orientation under each equivalent plane or direction. The series takes at each sign the one that lowers the energy most, as if the defect could turn. Each charge is oriented and turned by itself, so the difference of two charges' printed slopes needn't be a level's. The values hold only for the printed form and its copies under the host's symmetry. Any form on an unlike site or along an unlike bond (basal instead of along c, or the reverse) wasn't strained, though it can lie close in energy and have slopes of the other sign.", "notes": ["At the charge -1: In the search this pair lay above its separated parts at every Fermi level, so it isn't bound, and would last only while they can't move.", "By the search it can also take the charge +4, at which it wasn't strained.", "At some strains the program doubted the state or energy of the charge +3 (replaced_spins, started_without_orbitals)."], "host_crystal": {"space_group": "P6_3mc", "a_b_c_Å": {"HSE06": [3.105, 3.105, 4.968], "DD-r²SCAN": [3.094, 3.094, 4.951], "r²SCAN": [3.107, 3.107, 4.979]}, "volume_per_atom_Å3": {"HSE06": 10.37, "DD-r²SCAN": 10.26, "r²SCAN": 10.41}, "bulk_modulus_GPa": {"HSE06": 212, "DD-r²SCAN": 220, "r²SCAN": 210}, "elastic_constants_in_HSE06_GPa": {"C11": 406, "C12": 140, "C13": 110, "C33": 381, "C44": 123, "C66": 133}, "band_gap_eV": {"HSE06": 5.62, "DD-r²SCAN": 6.79, "r²SCAN": 4.91}, "gap_under_pressure_meV_per_GPa": {"HSE06": 43.7, "DD-r²SCAN": 43.8, "r²SCAN": 42.1, "G₀W₀": 47.5}, "dipole_to_add_per_unit_charge_for_the_conduction_band_in_HSE06_eV": [12.2, 12.2, 4.4, 0.0, 0.0, 0.0]}, "states": [{"charge": 3, "net_spin_μB": 0, "structure_in_HSE06": {"point_group_within_0.1_Å": "1", "in_words": "One C lies between the sites, with 1 N at 1.36 Å and 2 Al at 2.00 to 2.01 Å. One Y has 3 N at 2.14 to 2.23 Å, 1 C at 2.43 Å and 1 Al at 3.10 Å, and lies 0.34 Å from a site of Al, which in the perfect crystal has 4 neighbours at a mean 1.89 Å. A site of N, which in the perfect crystal has 4 neighbours at a mean 1.89 Å, is empty, with 1 Y at 1.57 Å, 2 Al at 2.24 to 2.30 Å and 1 Al at 2.57 Å from its middle. The host's other largest moves are Al by 0.69 Å, Al by 0.62 Å, N by 0.58 Å and Al by 0.42 Å.", "nearest_atoms_Å": ["Y 1.13 0.37 0.55", "C -0.93 -0.01 -0.69", "N -1.60 0.40 -1.80", "Al -0.05 -0.47 -2.42", "Al -2.06 0.68 0.83", "N 3.05 -0.46 0.06", "N 1.32 2.46 0.08", "N 1.32 0.52 2.76", "Al -0.23 -2.55 0.84", "Al 1.38 2.39 -1.80", "Al -1.75 0.53 -4.86"]}, "Bader_charges_and_volumes_in_HSE06": "C -0.64 e and 13.1 Å³; Y +1.99 e and 13.3 Å³; the perfect host's Al +2.48 e and 3.7 Å³; the perfect host's N -2.48 e and 17.0 Å³", "elastic_dipole_eV": {"HSE06": [23.1, 17.1, 33.1, 4.6, -7.6, -2.6], "DD-r²SCAN": [23.5, 17.9, 32.9, 4.8, -7.7, -1.8], "r²SCAN": [22.9, 17.5, 33.1, 4.6, -7.4, -1.9]}, "relaxation_volume_Å3": {"HSE06": 18.9, "DD-r²SCAN": 18.4, "r²SCAN": 19.1}, "relaxation_volume_with_the_Fermi_level_at_the_conduction_band_Å3": {"HSE06": 39.9, "DD-r²SCAN": 39.5, "r²SCAN": 39.4}, "slopes_of_the_formation_energy": {"meV_per_%_of_biaxial_strain": {"(0 0 1)": {"HSE06": -211, "DD-r²SCAN": -228, "r²SCAN": -222}}, "meV_per_%_of_strain_under_uniaxial_stress": {"[1 0 0]": {"HSE06": -114, "DD-r²SCAN": -117, "r²SCAN": -113}, "[1 1 0]": {"HSE06": -26, "DD-r²SCAN": -43, "r²SCAN": -41}, "[0 1 0]": {"HSE06": -85, "DD-r²SCAN": -84, "r²SCAN": -83}}}}, {"charge": 0, "net_spin_μB": 1, "structure_in_HSE06": {"point_group_within_0.04_Å": "3m", "in_words": "One Y has 3 N at 2.16 Å, 1 C at 2.22 Å and 3 Al at 3.12 Å, and lies on a site of Al, which in the perfect crystal has 4 neighbours at a mean 1.89 Å. One C has 3 Al at 1.94 Å and 1 Y at 2.22 Å, and lies 0.31 Å from a site of N, which in the perfect crystal has 4 neighbours at a mean 1.89 Å. The largest moments, in μB, are 0.54 on C and 0.15 on Y.", "nearest_atoms_Å": ["Y 0.00 0.00 -1.11", "C 0.00 0.00 1.11", "Al 0.00 -1.91 1.44", "Al -1.66 0.96 1.44", "Al 1.66 0.96 1.44", "N 0.00 -2.06 -1.76", "N 1.78 1.03 -1.76", "N -1.78 1.03 -1.76", "Al 0.00 -1.86 -3.62", "Al 1.61 0.93 -3.62", "Al -1.61 0.93 -3.62"]}, "Bader_charges_and_volumes_in_HSE06": "Y +1.95 e and 12.7 Å³; C -2.31 e and 17.9 Å³", "elastic_dipole_eV": {"HSE06": [24.6, 24.6, 13.3, 0.0, 0.0, 0.0], "DD-r²SCAN": [25.8, 25.8, 14.0, 0.0, 0.0, 0.0], "r²SCAN": [24.6, 24.6, 13.4, 0.0, 0.0, 0.0]}, "relaxation_volume_Å3": {"HSE06": 15.4, "DD-r²SCAN": 15.5, "r²SCAN": 15.6}, "slopes_of_the_formation_energy": {"meV_per_%_of_biaxial_strain": {"(0 0 1)": {"HSE06": -416, "DD-r²SCAN": -437, "r²SCAN": -418}}, "meV_per_%_of_strain_under_uniaxial_stress": {"[1 0 0], [1 1 0], [0 1 0]": {"HSE06": -148, "DD-r²SCAN": -156, "r²SCAN": -149}}}}, {"charge": -1, "net_spin_μB": 0, "structure_in_HSE06": {"point_group_within_0.1_Å": "3m", "in_words": "One Y has 3 N at 2.17 Å, 1 C at 2.22 Å and 3 Al at 3.10 Å, and lies on a site of Al, which in the perfect crystal has 4 neighbours at a mean 1.89 Å. One C has 3 Al at 1.88 Å and 1 Y at 2.22 Å, and lies 0.27 Å from a site of N, which in the perfect crystal has 4 neighbours at a mean 1.89 Å. The host's other largest moves are N by 0.30 Å, N by 0.30 Å and N by 0.30 Å.", "nearest_atoms_Å": ["Y 0.00 0.00 -1.11", "C 0.00 0.00 1.11", "Al 0.00 -1.85 1.48", "Al -1.60 0.92 1.48", "Al 1.60 0.92 1.48", "N 0.00 -2.08 -1.74", "N 1.80 1.04 -1.74", "N -1.80 1.04 -1.74", "Al 0.00 -1.86 -3.58", "Al 1.61 0.93 -3.58", "Al -1.61 0.93 -3.58"]}, "Bader_charges_and_volumes_in_HSE06": "Y +1.93 e and 12.7 Å³; C -2.89 e and 19.3 Å³", "elastic_dipole_eV": {"HSE06": [30.0, 30.0, 7.3, 0.0, 0.0, 0.0], "DD-r²SCAN": [31.3, 31.3, 7.7, 0.0, 0.0, 0.0], "r²SCAN": [29.8, 29.8, 7.1, 0.0, 0.0, 0.0]}, "relaxation_volume_Å3": {"HSE06": 16.2, "DD-r²SCAN": 16.3, "r²SCAN": 16.3}, "relaxation_volume_with_the_Fermi_level_at_the_conduction_band_Å3": {"HSE06": 9.2, "DD-r²SCAN": 9.3, "r²SCAN": 9.5}, "slopes_of_the_formation_energy": {"meV_per_%_of_biaxial_strain": {"(0 0 1)": {"HSE06": -557, "DD-r²SCAN": -583, "r²SCAN": -557}}, "meV_per_%_of_strain_under_uniaxial_stress": {"[1 0 0], [1 1 0], [0 1 0]": {"HSE06": -198, "DD-r²SCAN": -208, "r²SCAN": -199}}}}], "levels": [{"transition": "(+3/0)", "notes": ["These charges' lowest forms are different centres, on unlike sites, along unlike axes or with their parts exchanged. So this level and its shifts hold only if the defect can move from one to the other."], "above_the_valence_band_eV": {"HSE06": 0.66, "DD-r²SCAN": 1.05, "r²SCAN": 0.04}, "growth_of_its_distance_from_the_valence_band_meV_per_GPa": {"HSE06": -7, "DD-r²SCAN": -6, "r²SCAN": -7}, "growth_of_its_distance_from_the_conduction_band_meV_per_GPa": {"HSE06": 51, "DD-r²SCAN": 50, "r²SCAN": 49}}, {"transition": "(0/-1)", "above_the_valence_band_eV": {"HSE06": 2.46, "DD-r²SCAN": 3.08, "r²SCAN": 1.99}, "growth_of_its_distance_from_the_valence_band_meV_per_GPa": {"HSE06": 5, "DD-r²SCAN": 5, "r²SCAN": 4}, "growth_of_its_distance_from_the_conduction_band_meV_per_GPa": {"HSE06": 39, "DD-r²SCAN": 39, "r²SCAN": 38}}], "agreement_of_the_methods": "Each of the defect's volumes and slopes has 3 methods. Of the 17 that aren't close to zero, they agree on every sign, and their range is a median 4% of the largest size. They agree on the order of the charges' volumes.", "series_in_HSE06": {"hydrostatic_pressure": {"volume_change_%": [-1.5, 0.0, 1.5], "pressure_GPa": [3.27, 0.0, -3.08], "band_gap_eV": [5.761, 5.623, 5.485], "charge_+3": {"change_in_formation_energy_meV": [372, 0, -371], "the_same_at_the_conduction_band_meV": [787, 0, -784], "mean_distance_from_C_to_its_1_nearest_N_Å": [1.362, 1.361, 1.36], "mean_distance_from_Y_to_its_3_nearest_N_Å": [2.164, 2.172, 2.18]}, "charge_0": {"change_in_formation_energy_meV": [310, 0, -302], "mean_distance_from_Y_to_its_3_nearest_N_Å": [2.148, 2.156, 2.165], "mean_distance_from_C_to_its_3_nearest_Al_Å": [1.931, 1.94, 1.949]}, "charge_-1": {"change_in_formation_energy_meV": [323, 0, -317], "mean_distance_from_Y_to_its_3_nearest_N_Å": [2.164, 2.173, 2.182], "mean_distance_from_C_to_its_3_nearest_Al_Å": [1.876, 1.883, 1.89]}, "(+3/0)_between_different_centres_above_the_valence_band_eV": [0.639, 0.66, 0.683], "(0/-1)_above_the_valence_band_eV": [2.475, 2.462, 2.446]}, "biaxial_strain_on_(0 0 1)": {"strain_%": [-2.0, -1.0, 0.0, 1.0, 2.0], "stress_GPa": [-10.51, -5.05, 0.0, 4.65, 8.92], "volume_change_per_unit_strain": 1.42, "band_gap_eV": [6.014, 5.84, 5.623, 5.405, 5.189], "rise_of_the_valence_top_beyond_its_mean_slope_meV": [28, -2, 0, -4, -15], "charge_+3": {"change_in_formation_energy_meV": [442, 188, 0, -233, -506], "the_same_at_the_conduction_band_meV": [1616, 840, 0, -886, -1807], "mean_distance_from_C_to_its_1_nearest_N_Å": [1.36, 1.361, 1.361, 1.36, 1.36], "mean_distance_from_Y_to_its_3_nearest_N_Å": [2.15, 2.161, 2.172, 2.183, 2.195]}, "charge_0": {"change_in_formation_energy_meV": [813, 412, 0, -418, -836], "mean_distance_from_Y_to_its_3_nearest_N_Å": [2.138, 2.146, 2.156, 2.167, 2.179], "mean_distance_from_C_to_its_3_nearest_Al_Å": [1.907, 1.924, 1.94, 1.956, 1.972]}, "charge_-1": {"change_in_formation_energy_meV": [1088, 561, 0, -553, -1096], "mean_distance_from_Y_to_its_3_nearest_N_Å": [2.151, 2.162, 2.173, 2.184, 2.196], "mean_distance_from_C_to_its_3_nearest_Al_Å": [1.854, 1.868, 1.883, 1.899, 1.915]}, "(+3/0)_between_different_centres_above_the_valence_band_eV": [0.784, 0.735, 0.66, 0.599, 0.55], "(0/-1)_above_the_valence_band_eV": [2.737, 2.61, 2.462, 2.326, 2.201]}, "uniaxial_stress_along_[1 0 0]_unless_another_is_named": {"strain_%": [-1.0, 0.0, 1.0], "stress_GPa": [-3.53, 0.0, 3.35], "volume_change_per_unit_strain": 0.51, "band_gap_eV": [5.698, 5.623, 5.544], "charge_+3": {"direction": ["[1 1 0]", null, "[1 0 0]"], "change_in_formation_energy_meV": [14, 0, -123], "the_same_at_the_conduction_band_meV": [240, 0, -359], "mean_distance_from_C_to_its_1_nearest_N_Å": [1.359, 1.361, 1.361], "mean_distance_from_Y_to_its_3_nearest_N_Å": [2.168, 2.172, 2.177]}, "charge_0": {"change_in_formation_energy_meV": [144, 0, -150], "mean_distance_from_Y_to_its_3_nearest_N_Å": [2.153, 2.156, 2.16], "mean_distance_from_C_to_its_3_nearest_Al_Å": [1.935, 1.94, 1.946]}, "charge_-1": {"change_in_formation_energy_meV": [195, 0, -200], "mean_distance_from_Y_to_its_3_nearest_N_Å": [2.169, 2.173, 2.177], "mean_distance_from_C_to_its_3_nearest_Al_Å": [1.878, 1.883, 1.889]}, "(+3/0)_between_different_centres_above_the_valence_band_eV": [0.704, 0.66, 0.651], "(0/-1)_above_the_valence_band_eV": [2.512, 2.462, 2.412]}}, "run_times": ["HSE06 relaxation and search for lower states of the perfect supercell, in the DFT code (300 atoms): 30 s on one H100.", "HSE06 relaxation and search for lower states, in the DFT code, 3 runs (300 atoms): 34 to 174 s each on one H100.", "HSE06 relaxations and searches for lower states under strain of the perfect supercell, in the DFT code, 4 runs (300 atoms): 50 to 97 s each on one H200.", "HSE06 relaxations and searches for lower states under strain, in the DFT code, 3 runs (300 atoms): 191 to 719 s each on one H100.", "DD-r²SCAN relaxation and search for lower states of the perfect supercell, in the DFT code (300 atoms): 43 s on one H200.", "DD-r²SCAN relaxation and search for lower states, in the DFT code, 3 runs (300 atoms): 44 to 144 s each on one H100.", "r²SCAN relaxation and search for lower states of the perfect supercell, in the DFT code (300 atoms): 66 s on 16 vCPUs (AMD EPYC).", "r²SCAN relaxation and search for lower states, in the DFT code, 3 runs (300 atoms): 181 to 555 s each on 16 vCPUs (AMD EPYC 9755, Intel Xeon)."]}